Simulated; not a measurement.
{"title": "Al (adatom) + Si (top layer) → Al (top layer) + Si (adatom), on Si(001)-2×1, strained by −3.0% in its plane", "sort": "incorporation of an adatom", "process": "epitaxy on Si from the vapour, or its doping, pretreatment or contamination", "equation": "Al (adatom) + Si (top layer) → Al (top layer) + Si (adatom)", "surface": "Si(001)-2×1, strained by −3.0% in its plane: rows of dimers, eight to a cell. It is clean.", "series": [{"series": "incorporation of an adatom, as the dopant changes (crystal: Si; face: (001)-2×1; cover: none; strain: strained by −3.0% in its plane)", "what_changes": "the dopant", "here": "Al"}, {"series": "incorporation of an adatom, as the strain changes (dopant: Al; crystal: Si; face: (001)-2×1; cover: none)", "what_changes": "the strain", "here": "strained by −3.0% in its plane"}], "method": {"slab": "The slab has 7 atomic layers, and was built, before its strain, at the bulk's r²SCAN+rVV10 lattice constants. Its lowest two layers are held, as is the underside's ending of H. The top's reconstruction and cover were chosen, and weren't tested against others. For this record DFT relaxed all but the 64 held atoms of the slab's 145 (AlSi₁₁₂H₃₂), in a periodic cell of 14.91 by 14.91 Å at 90° (2.22 nm²) that is 25 Å high.", "dft": "Plane-wave PAW DFT in our DFT code, with a cutoff of 510 eV (around which the plane waves fade out), the single k-point (0.25, 0.25), Gaussian smearing of 0.02 eV and a dipole correction. Structures were converged on r²SCAN+rVV10's own forces, to 0.03 eV/Å unless a doubt says otherwise, by our optimiser, in which a learned potential only chooses the next point. Each energy is then a single point with a search for lower electronic states, magnetic ones included. The values in HSE06-D3(BJ), rev-vdW-DF2 and RPBE are such single points on r²SCAN+rVV10's structures, and not those methods' own minima or saddles. RPBE has no dispersion term, so can put a state that dispersion binds, as it does a large adsorbed molecule, far too high.", "search": "Where a state's sites or forms were searched, that was done with the potential PET-MAD (PET-MAD-S 1.6, learned from r²SCAN without spin), with D3(BJ) added. DFT relaxed the lowest few, and its lowest is given, passing over any that were seen to have split or swapped atoms. A lower form may exist.", "warnings": "The optimiser's points go through the program's interface for dynamics, which can warn of a trajectory's energy whenever the search jumps to an unrelated structure. A real change of electronic state at a given structure shows against its single point, and is then listed as a doubt."}, "known_errors": ["This sort of energy hasn't been checked against measurements.", "On our structures, mostly of non-metals, VASP's single points repeated 133 of r²SCAN+rVV10's barriers to 0.008 eV on average (1% of their mean size), and 159 reaction energies to 0.012 eV (1%). A finer k-mesh moved such values by under 0.01 eV on average (under 1%), and by 0.17 eV at most.", "Energies are electronic ones, extrapolated to no smearing, with no zero-point, thermal or entropy terms and no spin–orbit coupling. They hold for this slab and coverage, and the slab's size wasn't varied for this case."], "doubts": ["Some of these results are doubtful; see the notes after them."], "values": [{"quantity": "incorporation energy", "definition": "The change in energy as an adatom of Al and one Si atom of the top layer swap roles, which is negative where that is favoured. Each adatom is in the lowest place that was found near the site, other than those in which it enters the lattice, which can be lower. No path between the two was calculated.", "eV": {"r²SCAN+rVV10": -0.07, "HSE06-D3(BJ)": 0.0, "rev-vdW-DF2": 0.08, "RPBE": 0.04}, "agreement": "The slab's 3 methods with dispersion disagree on the sign, and span 0.15 eV. RPBE, without dispersion, has the opposite sign to r²SCAN+rVV10."}], "notes": ["HSE06-D3(BJ)'s values are less sure, since the program warned of the state “Al as an adatom” and the state “Al in the top layer, and the Si atom that it displaced as an adatom nearby” (dispersion reference change)."], "states": {"about": "All of these are r²SCAN+rVV10's, unless a key names another method. An atom's number is its place in the cell, and a bonded neighbour is any atom within about 1.3 times the sum of the covalent radii, which at a saddle can be a mere contact. Bader's charges are left out where their basins were doubtful, and on a slab with covalent bonds between like atoms, where their signs can mislead. Löwdin's are on another scale, and are too positive by the electrons that their orbitals miss, as their mean shows. Atoms' moments are Hirshfeld's. A slab's gap and edges are those of the whole thin slab at its k-points, surface states and underside included, so they aren't the material's own. Those points omit Γ, so they can overstate even the slab's gap, and serve only to compare states. The dipole is the whole cell's, and is positive where its positive end is on top.", "each": [{"state": "Al as an adatom", "formula": "AlSi₁₁₂H₃₂", "forms_relaxed_by_dft": 7, "bonded_neighbours_Å": {"Al145": "Si10 2.46, Si11 2.52", "Si11": "Si23 2.34, Si27 2.34, Si12 2.48, Al145 2.52"}, "loewdin_charges_e": {"Al145": 0.44, "Si11": -0.04, "mean of all atoms": 0.04}, "moments_muB": {"cell": 1.0, "Si12": 0.59}, "gap_eV": {"r²SCAN+rVV10": 0.86, "HSE06-D3(BJ)": 1.24}, "band_edges_from_the_vacuum_eV": {"r²SCAN+rVV10": {"highest_filled": -5.25, "lowest_empty": -4.39}, "HSE06-D3(BJ)": {"highest_filled": -5.41, "lowest_empty": -4.17}}, "dipole_e_Å": -0.1, "positions_Å": "Si10 3.17 7.46 15.11; Si11 7.91 7.46 15.21; Si12 10.39 7.46 15.23; Si23 7.52 5.61 13.83; Si27 7.52 9.30 13.83; Al145 5.49 7.46 15.92"}, {"state": "Al in the top layer, and the Si atom that it displaced as an adatom nearby", "formula": "AlSi₁₁₂H₃₂", "forms_relaxed_by_dft": 8, "bonded_neighbours_Å": {"Si145": "Si16 2.35, Si12 2.38, Si28 2.44", "Al11": "Si27 2.37, Si23 2.38, Si12 2.41"}, "loewdin_charges_e": {"Si145": 0.05, "Al11": 0.32, "mean of all atoms": 0.04}, "moments_muB": {"cell": 1.0, "Si15": 0.56}, "gap_eV": {"r²SCAN+rVV10": 0.81, "HSE06-D3(BJ)": 1.17}, "band_edges_from_the_vacuum_eV": {"r²SCAN+rVV10": {"highest_filled": -5.2, "lowest_empty": -4.39}, "HSE06-D3(BJ)": {"highest_filled": -5.35, "lowest_empty": -4.18}}, "dipole_e_Å": -0.11, "positions_Å": "Al11 8.41 7.49 14.92; Si12 10.78 7.57 15.40; Si16 10.44 11.05 15.25; Si23 7.49 5.52 13.95; Si27 7.39 9.40 13.94; Si28 11.12 9.27 13.74; Si145 12.04 9.50 15.99"}]}, "notes_on_the_results": {"doubts": ["As DFT relaxed the state “Al as an adatom”, Si22–Al145 parted."]}, "run_times": ["relaxations with the learned potential PET-MAD and D3(BJ), 2 runs (145 atoms): 216 to 483 s each on 8 vCPUs (AMD EPYC).", "r²SCAN+rVV10 relaxation in our DFT code, with the learned potential PET-MAD choosing the steps, 15 runs (145 atoms): 262 to 2,116 s each on 16 vCPUs (AMD EPYC, Intel Xeon).", "r²SCAN+rVV10 single point in our DFT code, with a search for lower electronic states, 15 runs (145 atoms): 137 to 561 s each on 16 vCPUs (AMD EPYC, Intel Xeon).", "rev-vdW-DF2 single point in our DFT code, with a search for lower electronic states, 2 runs (145 atoms): 194 to 231 s each on 16 vCPUs (Intel Xeon).", "RPBE single point in our DFT code, with a search for lower electronic states, 2 runs (145 atoms): 129 to 166 s each on 16 vCPUs (Intel Xeon).", "HSE06-D3(BJ) single point in our DFT code, with a search for lower electronic states, 2 runs (145 atoms): 577 to 678 s each on 16 vCPUs (AMD EPYC, Intel Xeon)."]}